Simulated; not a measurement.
{"formula": "Ca4PtAg3", "space_group": "Pm", "property": "plasma frequency and Fermi velocity", "method": {"name": "r²SCAN", "program": "The DFT code and BoltzTraP2 26.3.1", "known_error": "In our tests on 28 metals, its plasma frequencies missed the measured ones by 13% in the median and were mostly too high, most of all in the magnets Fe and FeSn, at 1.7 and 2.6 times the measured."}, "notes": ["BoltzTraP2 interpolated the bands from 276 irreducible k-points. The sums over the Fermi surface are at 300 K, without spin–orbit coupling. The plasma frequency is Drude's, unscreened. All electrons are taken to have one mean free path λ, which isn't calculated. Correlations that make electrons heavier are left out."], "structure": {"cell": {"a": 5.877, "b": 4.566, "c": 7.609, "beta": 90.61}, "sites": [["Ca", "1a", 0, 0, 0], ["Ca", "1a", 0.2484, 0, 0.5156], ["Ca", "1b", 0.5082, 0.5, 0.1287], ["Ca", "1b", 0.7242, 0.5, 0.6617], ["Pt", "1a", 0.5042, 0, 0.8626], ["Ag", "1a", 0.7438, 0, 0.3639], ["Ag", "1b", 0.0063, 0.5, 0.2994], ["Ag", "1b", 0.2298, 0.5, 0.7898]], "relaxed_in": "r²SCAN", "starting_structure": "a guess, made by putting other elements into another crystal's structure, and relaxing or resizing it with learned potentials"}, "values": {"plasma_frequency_eV": 4.01, "rms_fermi_velocity_1e5_m_per_s": 5.9, "resistivity_times_mean_free_path_1e-16_ohm_m2": 19.4, "lowest_plasma_frequency_eV": 3.57, "highest_plasma_frequency_eV": 4.46, "resistivity_times_mean_free_path_along_best_axis_1e-16_ohm_m2": 16.1, "resistivity_times_mean_free_path_along_worst_axis_1e-16_ohm_m2": 23.0}, "ground_state": {"method": "r²SCAN", "program": "dft", "energy_above_hull_meV_per_atom": 0, "magnetic_order": "none"}, "notes_on_the_results": {"notes": ["The plasma frequency is 4.46 eV along b, 3.95 at 2° from c and 3.57 at 2° from the normal to the bc plane, with a root mean square of 4.01. On their own k-mesh, these sums have 0.45 states per eV and atom at the Fermi level.", "The resistivity times λ is 16.1 × 10⁻¹⁶ Ω m² along b, 20.3 at 3° from c and 23.0 at 3° from the normal to the bc plane, with a harmonic mean of 19.4."]}, "run_times": {"this_property": ["r²SCAN single point with band energies, 3 runs (8 atoms, 224 k-points): from 17 s (bands at 104 k-points) to 21 s (bands at 320 k-points) on 16 vCPUs (AMD EPYC), summing to 55 s.", "BoltzTraP2, band interpolation and Boltzmann transport, 2 runs (8 atoms, 6 bands): 5 s (276 irreducible k-points) and 6 s (104 irreducible k-points) on 4 vCPUs (Intel Xeon).", "Together these used 15 vCPU-minutes."]}}